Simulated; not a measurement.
{"formula": "CsSrSbBr6", "space_group": "P312", "property": "effective masses", "method": {"name": "r²SCAN+rVV10 without spin–orbit coupling or phonons, as the bare bands' conductivity masses, averaged over each edge's carriers at 300 K", "program": "The DFT code and BoltzTraP2 26.3.1", "known_error": "We have no test on bands as narrow as its holes', whose masses depend strongly on the functional, and whose real carriers often hop as small polarons, while in our tests the electrons' masses of 12 semiconductors were 8% off HSE06's."}, "notes": ["A carrier's mass is the harmonic mean over directions.", "The distance to the next band is the least at one k-point, among the states within 0.1 eV of the edge.", "Spin–orbit coupling on its heavy atoms can change the masses markedly.", "Coordinates of k are in the reciprocal axes of the conventional cell.", "The remaining notes are on the crystal's structure and ground state.", "The gap of a halide in r²SCAN+rVV10 is typically 25 to 35% too narrow, by our tests.", "With spin–orbit coupling a gap in r²SCAN+rVV10 is usually too narrow, so it needn't be nearer the real one than the gap without."], "structure": {"cell": {"a": 7.656, "c": 7.44}, "sites": [["Cs", "1a", 0, 0, 0], ["Sr", "1d", "1/3", "2/3", 0.5], ["Sb", "1f", "2/3", "1/3", 0.5], ["Br", "6l", 0.3898, 0.0215, 0.7253]], "relaxed_in": "r²SCAN+rVV10", "starting_structure": "a guess, made by putting other elements into a known structure and scaling its cell"}, "values": {"electron_mass_mₑ": 1.1, "electron_masses_by_direction_mₑ": {"in the ab plane": 1.3, "along c": 0.86}, "electron_density_of_states_mass_mₑ": 1.6, "effective_density_of_conduction_states_at_300_K_per_cm3": 5.2e+19, "conduction_bottom_at": "near k = (0.33, 0.33, 0.26)", "distance_to_the_next_conduction_band_eV": 0.31, "hole_mass_mₑ": 16, "hole_masses_by_direction_mₑ": {"in the ab plane": 17, "along c": 13}, "hole_density_of_states_mass_mₑ": 15, "effective_density_of_valence_states_at_300_K_per_cm3": 1.4e+21, "valence_top_at": "near k = (0.33, 0.33, 0.26)", "distance_to_the_next_valence_band_eV": 0.8}, "ground_state": {"method": "r²SCAN+rVV10", "program": "dft", "energy_above_hull_meV_per_atom": 75, "magnetic_order": "none"}, "run_times": {"this_property": ["r²SCAN+rVV10 single point with band energies, 2 runs (9 atoms, 3×3×3 k-mesh): 11 s (bands at 2 k-points) and 18 s (bands at 24 k-points) on 4 vCPUs (Intel Xeon).", "r²SCAN+rVV10 single point with band energies, 4 runs (9 atoms, 3×3×3 k-mesh): from 13 s (bands at 136 k-points) to 80 s (bands at 320 k-points) on 16 vCPUs (Intel Xeon), summing to 2.3 min.", "BoltzTraP2, band interpolation and Boltzmann transport (9 atoms, 4 bands, 274 irreducible k-points): 3 s on 4 vCPUs (AMD EPYC).", "Together these used 39 vCPU-minutes."]}}